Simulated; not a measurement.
{"formula": "Li2CeCl6", "space_group": "P-31c", "property": "effective masses", "method": {"name": "r²SCAN+rVV10 without spin–orbit coupling or phonons, as the bare bands' conductivity masses, averaged over each edge's carriers at 300 K", "program": "The DFT code and BoltzTraP2 26.3.1"}, "notes": ["A carrier's mass is the harmonic mean over directions.", "The distance to the next band is the least at one k-point, among the states within 0.1 eV of the edge.", "Values are capped at 50 mₑ. A heavier mass is only rough, and the interpolation's noise can make it far too light.", "Coordinates of k are in the reciprocal axes of the conventional cell.", "The remaining notes are on the crystal's structure and ground state.", "The gap of a halide in r²SCAN+rVV10 is typically 25 to 35% too narrow, by our tests."], "caution": "Some of these results are doubtful; see the notes after them.", "values": {"electron_mass_mₑ": "over 50", "electron_masses_by_direction_mₑ": {"in the ab plane": "over 50", "along c": "over 50"}, "electron_density_of_states_mass_mₑ": 48, "effective_density_of_conduction_states_at_300_K_per_cm3": 8.3e+21, "conduction_bottom_at": "Γ", "distance_to_the_next_conduction_band_eV": 0.0, "hole_mass_mₑ": 4.4, "hole_masses_by_direction_mₑ": {"in the ab plane": 15, "along c": 1.8}, "hole_density_of_states_mass_mₑ": 8.6, "effective_density_of_valence_states_at_300_K_per_cm3": 6.4e+20, "valence_top_at": "near k = (0.14, 0.02, 0)", "distance_to_the_next_valence_band_eV": 0.0}, "structure": {"cell": {"a": 6.517, "c": 11.685}, "sites": [["Li", "2a", 0, 0, 0.25], ["Li", "2c", "1/3", "2/3", 0.25], ["Ce", "2d", "2/3", "1/3", 0.25], ["Cl", "12i", 0.007, 0.3333, 0.1294]], "relaxed_in": "r²SCAN+rVV10", "starting_structure": "a guess, made by putting other elements into another crystal's structure, and relaxing or resizing it with learned potentials"}, "ground_state": {"method": "r²SCAN+rVV10", "program": "dft", "energy_above_hull_meV_per_atom": 19, "magnetic_order": "none"}, "notes_on_the_results": {"notes": ["The conduction band comes within 0.02 eV of its bottom at a point near k = (0.14, 0.02, 0) too.", "Electrons, whose edge lies at Γ: 7900 mₑ in the ab plane and 64000 along c, with a harmonic mean of 11000. Their band comes within 0.02 eV of that edge at a point near k = (0.14, 0.02, 0), where the gap counts as direct. Their density-of-states mass, with all bands and valleys, is 47.8 mₑ. Two bands meet at the edge, to within 5 meV.", "With spin–orbit coupling the conduction bottom is at a point near k = (0.17, 0, 0), so the electrons' masses may differ from these.", "The gap of these bands, 1.87 eV, is well under HSE06's with spin–orbit coupling, 3.14, so their edges may be other states than the real ones, or have other shapes.", "The conduction band may be cerium's 4f, which r²SCAN misplaces."], "on_the_method": {"known_error": "We have no test on bands as narrow as its electrons' and holes', whose masses depend strongly on the functional, and whose real carriers often hop as small polarons."}}, "run_times": {"this_property": ["r²SCAN+rVV10 single point with band energies, 5 runs (18 atoms, 32 k-points): from 7 s (bands at 24 k-points) to 53 s (bands at 320 k-points) on 16 vCPUs, summing to 1.7 min.", "r²SCAN+rVV10 single point with band energies (18 atoms, 32 k-points, bands at 2 k-points): 9 s on 4 vCPUs (AMD EPYC).", "BoltzTraP2, band interpolation and Boltzmann transport (18 atoms, 28 bands, 245 irreducible k-points): 9 s on 4 vCPUs (AMD EPYC).", "Together these used 29 vCPU-minutes."]}}